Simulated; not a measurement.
{"formula": "SrCaBi4", "space_group": "Pm", "property": "plasma frequency and Fermi velocity", "method": {"name": "r²SCAN+rVV10", "program": "The DFT code and BoltzTraP2 26.3.1", "known_error": "In our tests on 28 metals, its plasma frequencies missed the measured ones by 13% in the median and were mostly too high, most of all in the magnets Fe and FeSn, at 1.7 and 2.6 times the measured."}, "notes": ["BoltzTraP2 interpolated the bands from 6336 irreducible k-points. The sums over the Fermi surface are at 300 K, without spin–orbit coupling. The plasma frequency is Drude's, unscreened. All electrons are taken to have one mean free path λ, which isn't calculated. Correlations that make electrons heavier are left out.", "The remaining notes are on the crystal's structure and ground state.", "The crystal's structure is within 0.1 Å of space group Amm2."], "structure": {"cell": {"a": 4.824, "b": 4.535, "c": 9.086, "beta": 105.2}, "sites": [["Sr", "1a", 0, 0, 0], ["Ca", "1b", 0.2003, 0.5, 0.4083], ["Bi", "1a", 0.3582, 0, 0.7098], ["Bi", "1a", 0.6661, 0, 0.3396], ["Bi", "1b", 0.546, 0.5, 0.0925], ["Bi", "1b", 0.8332, 0.5, 0.6808]], "relaxed_in": "r²SCAN+rVV10", "starting_structure": "a guess, made by putting other elements into another crystal's structure, and relaxing or resizing it with learned potentials"}, "values": {"plasma_frequency_eV": 4.55, "rms_fermi_velocity_1e5_m_per_s": 9.17, "resistivity_times_mean_free_path_1e-16_ohm_m2": 24.6, "lowest_plasma_frequency_eV": 1.61, "highest_plasma_frequency_eV": 5.56, "resistivity_times_mean_free_path_along_best_axis_1e-16_ohm_m2": 17.1, "resistivity_times_mean_free_path_along_worst_axis_1e-16_ohm_m2": 103}, "ground_state": {"method": "r²SCAN+rVV10", "program": "dft", "energy_above_hull_meV_per_atom": 4, "magnetic_order": "none"}, "notes_on_the_results": {"notes": ["The plasma frequency is 5.56 eV along a, 5.34 along b and 1.61 normal to the ab plane, with a root mean square of 4.55. On their own k-mesh, these sums have 0.30 states per eV and atom at the Fermi level.", "The resistivity times λ is 17.1 × 10⁻¹⁶ Ω m² along b, 18.5 along a and 103 normal to the ab plane, with a harmonic mean of 24.6."]}, "run_times": {"this_property": ["r²SCAN+rVV10 single point with band energies, 10 runs (6 atoms, 240 k-points): from 13 s (bands at 117 k-points) to 77 s (bands at 3,168 k-points) on 16 vCPUs (AMD EPYC), summing to 5.3 min.", "BoltzTraP2, band interpolation and Boltzmann transport, 4 runs (6 atoms, 4 bands): from 6 s (117 irreducible k-points) to 23 s (2,262 irreducible k-points) on 4 vCPUs (Intel Xeon), summing to 49 s.", "BoltzTraP2, band interpolation and Boltzmann transport (6 atoms, 4 bands, 6,336 irreducible k-points): 93 s on 32 vCPUs (Intel Xeon).", "Together these used 2.3 vCPU-hours."]}}